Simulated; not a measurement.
{"series": "Core-level shifts of the host's atoms around a guest on a site of Sc in bixbyite Sc₂O₃", "what_changes": "the guest and the charge, and with them at times the shape or the kind of site", "about": "These values are gathered from the members' own records, and the series may have further members that aren't given here. A pair of members is compared in the methods that have both. The methods disagree on it if two put it in opposite orders, each by more than any stated margin, and it's otherwise too close to tell if one is within that margin. Signs are counted likewise. A percentage is null where the mean size is within the margin. Agreement between methods doesn't show that they're right.", "quantities": [{"quantity": "the O 1s shift of any O that is bonded to H, or else of the defect's own O, or else of the one whose bonds it changes most, or if our count of bonds finds none, of the one within 5.5 Å that has the largest initial-state shift, against its own site in the perfect crystal (or, if it's on none, the mean of the sites), in eV", "methods_and_checks": ["Each is a ΔSCF shift in VASP, with a whole core hole, on r²SCAN's structure in a cell of 160 sites, and is positive for a higher binding energy. A small v is a vacancy. This method missed its lab check: r²SCAN's shifts of hosts' atoms were a mean 56% off those measured for the same bonds at surfaces, at interfaces and in films, mostly too large at charged defects and too small at neutral ones, and its shifts of guests were 89% off. That of Si–H in silicon had the wrong sign, and no metal's line was checked."], "members": [{"member": "Al_Sc(0)", "note": "The O is on or near a site of its own, 2.0 Å from the nearest part of the defect, and has 1 Al at 1.97 Å and 3 Sc at 2.10 to 2.16 Å. The site of Sc that holds Al is of kind 1 of 2, which has 6 O at 2.12 Å in the perfect crystal.", "r²SCAN": -0.02, "HSE06": -0.03, "PBEsol": -0.01}, {"member": "Mg_Sc(-1)", "note": "The O is on or near a site of its own, 2.1 Å from the nearest part of the defect, and has 3 Sc at 2.05 to 2.13 Å and 1 Mg at 2.13 Å. The site of Sc that holds Mg is of kind 1 of 2, which has 6 O at 2.12 Å in the perfect crystal.", "r²SCAN": -0.49, "HSE06": -0.54, "PBEsol": -0.47}, {"member": "Zr_Sc(+1)", "note": "The O is on or near a site of its own, 2.1 Å from the nearest part of the defect, and has 1 Zr at 2.08 Å and 3 Sc at 2.12 to 2.20 Å. The site of Sc that holds Zr is of kind 2 of 2, which has 6 O at 2.08 to 2.16 Å in the perfect crystal.", "r²SCAN": 0.61, "HSE06": 0.65, "PBEsol": 0.58}, {"member": "Zr_Sc(-1)", "note": "The O is on or near a site of its own, 2.4 Å from the nearest part of the defect, and has 3 Sc at 2.08 to 2.16 Å and 1 Zr at 2.35 Å. The site of Sc that holds Zr is of kind 2 of 2, which has 6 O at 2.08 to 2.16 Å in the perfect crystal.", "r²SCAN": -0.37, "HSE06": -0.41, "PBEsol": -0.34}], "agreement": {"margin": 0.1, "all methods": {"on_each_member's_sign": {"agree": 3, "disagree": 0, "too_close_to_tell": 1}, "on_each_pair's_order": {"agree": 6, "disagree": 0}}, "HSE06 against r²SCAN": {"on_each_member's_sign": {"agree": 3, "disagree": 0, "too_close_to_tell": 1}, "on_each_pair's_order": {"agree": 6, "disagree": 0}, "mean_difference": -0.015, "mean_absolute_difference_as_percent_of_the_mean_size": 9.4, "mean_absolute_difference_in_changes_between_members_as_percent_of_their_mean_size": 8.2}, "PBEsol against r²SCAN": {"on_each_member's_sign": {"agree": 3, "disagree": 0, "too_close_to_tell": 1}, "on_each_pair's_order": {"agree": 6, "disagree": 0}, "mean_difference": 0.0075, "mean_absolute_difference_as_percent_of_the_mean_size": 6.0, "mean_absolute_difference_in_changes_between_members_as_percent_of_their_mean_size": 5.2}}}, {"quantity": "the Sc 2p shift of the defect's own Sc, or else of the one whose bonds it changes most, or if our count of bonds finds none, of the one within 5.5 Å that has the largest initial-state shift, against its own site in the perfect crystal (or, if it's on none, the mean of the sites), in eV", "methods_and_checks": ["Each is a ΔSCF shift in VASP, with a whole core hole, on r²SCAN's structure in a cell of 160 sites, and is positive for a higher binding energy. A small v is a vacancy. This method missed its lab check: r²SCAN's shifts of hosts' atoms were a mean 56% off those measured for the same bonds at surfaces, at interfaces and in films, mostly too large at charged defects and too small at neutral ones, and its shifts of guests were 89% off. That of Si–H in silicon had the wrong sign, and no metal's line was checked."], "members": [{"member": "Al_Sc(0)", "note": "The Sc is on or near a site of its own, 4.9 Å from the nearest part of the defect, and has 6 O at 2.11 to 2.13 Å. It was chosen for its initial-state shift. The site of Sc that holds Al is of kind 1 of 2, which has 6 O at 2.12 Å in the perfect crystal.", "r²SCAN": 0.03, "HSE06": 0.03, "PBEsol": 0.03}, {"member": "Mg_Sc(-1)", "note": "The Sc is on or near a site of its own, 3.2 Å from the nearest part of the defect, and has 6 O at 2.08 to 2.17 Å. It was chosen for its initial-state shift. The site of Sc that holds Mg is of kind 1 of 2, which has 6 O at 2.12 Å in the perfect crystal.", "r²SCAN": -0.32, "HSE06": -0.34, "PBEsol": -0.31}, {"member": "Zr_Sc(+1)", "note": "The Sc is on or near a site of its own, 3.3 Å from the nearest part of the defect, and has 6 O at 2.08 to 2.16 Å. It was chosen for its initial-state shift. The site of Sc that holds Zr is of kind 2 of 2, which has 6 O at 2.08 to 2.16 Å in the perfect crystal.", "r²SCAN": 0.3, "HSE06": 0.32, "PBEsol": 0.29}, {"member": "Zr_Sc(-1)", "note": "The Sc is on or near a site of its own, 3.4 Å from the nearest part of the defect, and has 6 O at 2.06 to 2.36 Å. It was chosen for its initial-state shift. The site of Sc that holds Zr is of kind 2 of 2, which has 6 O at 2.08 to 2.16 Å in the perfect crystal.", "r²SCAN": -1.88, "HSE06": -2.3, "PBEsol": -1.64}], "agreement": {"margin": 0.1, "all methods": {"on_each_member's_sign": {"agree": 3, "disagree": 0, "too_close_to_tell": 1}, "on_each_pair's_order": {"agree": 6, "disagree": 0}}, "HSE06 against r²SCAN": {"on_each_member's_sign": {"agree": 3, "disagree": 0, "too_close_to_tell": 1}, "on_each_pair's_order": {"agree": 6, "disagree": 0}, "mean_difference": -0.105, "mean_absolute_difference_as_percent_of_the_mean_size": 18.2, "mean_absolute_difference_in_changes_between_members_as_percent_of_their_mean_size": 19.4}, "PBEsol against r²SCAN": {"on_each_member's_sign": {"agree": 3, "disagree": 0, "too_close_to_tell": 1}, "on_each_pair's_order": {"agree": 6, "disagree": 0}, "mean_difference": 0.06, "mean_absolute_difference_as_percent_of_the_mean_size": 10.3, "mean_absolute_difference_in_changes_between_members_as_percent_of_their_mean_size": 11.0}}}]}